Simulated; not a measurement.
{"formula": "Fr3(B12H12)Br", "space_group": "R-3m", "property": "Bader charges", "method": {"name": "r²SCAN, with Bader's analysis of the density", "program": "our DFT code", "known_error": "In our tests on over 100 crystals, our DFT code's and VASP's mean charges of an element differed by 0.01 e in the median, and by about 0.3 e at most, in perchlorates, where our DFT code's match a calculation with all the electrons."}, "notes": ["A Bader charge is not an oxidation state: in a salt it's usually smaller, and in an alloy it also counts how the atoms share the space.", "Our own script averages the atoms' charges, and gives any maximum of the density on a bond between two like atoms of a non-metal or metalloid to those atoms.", "The values leave out spin–orbit coupling.", "The remaining notes are on the crystal's structure and ground state.", "Nearly all the compounds of Fr from which the hull is built are copies of like elements' compounds, so a missing competing phase is likelier than usual.", "The gap in r²SCAN is typically 20 to 30% too narrow, by our tests.", "With spin–orbit coupling a gap in r²SCAN is usually too narrow, so it needn't be nearer the real one than the gap without."], "values": {"mean_charges_e": {"Fr": 0.88, "B": 0.5, "H": -0.66, "Br": -0.83}, "mean_basin_volumes_Å3": {"Fr": 43.1, "B": 6.8, "H": 11.5, "Br": 44.8}}, "structure": {"cell": {"a": 10.648, "c": 12.07}, "sites": [["Fr", "9d", 0.5, 0, 0.5], ["B", "18h", 0.0556, 0.9444, 0.3887], ["B", "18h", 0.0899, 0.9101, 0.5264], ["H", "18h", 0.0954, 0.9046, 0.3105], ["H", "18h", 0.1538, 0.8462, 0.5458], ["Br", "3a", 0, 0, 0]], "relaxed_in": "r²SCAN", "starting_structure": "a guess, made by putting other elements into another crystal's structure, with its cell estimated from like compounds, by learned potentials and a fit to DFT's volumes"}, "ground_state": {"method": "r²SCAN", "program": "our DFT code", "energy_above_hull_meV_per_atom": 0, "magnetic_order": "none"}, "run_times": {"this_property": ["Our DFT code, r²SCAN single point with Bader charges (28 atoms, 108 k-points): 36 s on 4 vCPUs (Intel Xeon)."]}}